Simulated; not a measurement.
{"material": "P-3m1 TiS₂(0001) on Cmc2₁ Mg₂PN₃(100)", "family": "junctions of semiconductors and insulators", "design": {"substrate": "Mg2PN3", "film": "TiS2", "fit": 1}, "method": "One abrupt interface between two stoichiometric slabs in vacuum, at 0 K, with the film strained to the substrate. Indices are on the axes of each space group's standard setting. Each crystal was relaxed beforehand in r²SCAN+rVV10 in VASP. The learned potential PET-MAD ranked its faces and endings, and with D3 chose the arrangement, and but for magnetic metals and some other magnets set the film's thinning and inner displacements and each slab's far face, which DFT holds as they are. r²SCAN+rVV10 in our DFT code (PAW, 480 eV, dipole correction) relaxed up to 6 Å on each side of the interface, and the same atoms of each slab alone, for up to three pairs of endings. The values are those of the pair with the highest work of separation less the cost of its two cuts, which is the potential's less what the bare slabs gain in DFT. Band edges are those of the unstrained bulk crystals in HSE06, plus any spin–orbit shift from r²SCAN in VASP, lined up by the atoms' potentials in each slab's middle, and followed to the interface along any field there.", "check_against_measurements": {"summary": "The valence offsets were compared with published measurements on 103 pairs, whatever face was measured, and the conduction offsets on 40, many of them derived from measured gaps. They were 0.91 and 0.93 eV off (root mean square). Half of the valence offsets were within 0.38 eV, but 19 missed by over 1 eV, and the worst by 3.9 eV. Sorted afterwards, those with a face that is said to be made neutral by a partly filled plane, or with a warning of a field, did no better than predicting no change, and those with a gap of over 6 eV were about 1.2 eV off. The work and the dipole are unchecked. About a fifth of the library was added after this comparison: most of its magnets, ordered alloys and semimetals, every crystal of over 24 atoms, and those with Pr, Nd or a noble gas.", "properties": {"valence offset": {"bar": "missed, with a mean error in a change of 0.92 eV, against a bar of 0.35 and 1.76 for predicting no change", "least_change_taken_as_resolved": "0.95 eV"}, "conduction offset": {"bar": "missed, with a mean error in a change of 0.70 eV, against a bar of 0.35 and 1.42 for predicting no change", "least_change_taken_as_resolved": "0.95 eV"}}}, "warnings": ["Nothing tests how far the two crystals would react in time, or whether this interface could be grown. Other faces, endings or oxygen contents can give very different values."], "caution": "Some of these results are doubtful; see the notes after them.", "substrate": {"formula": "Mg2PN3", "space_group": "Cmc2_1", "lattice_lengths_A": [9.699, 5.637, 4.687], "face": "(100)", "cells_in_the_ending": 1, "outer_planes_before_relaxing": "Mg₂N₂, P₂N₂ at 1.6 Å, Mg₂N₂ at 3.1 Å", "on_the_relaxed_bare_face": "each element's outermost atom lies at a depth of 0.0 Å for Mg, 0.1 Å for N and 1.5 Å for P", "hse06_gap_eV": 5.15, "r2scan_rvv10_gap_without_spin_orbit_coupling_eV": 4.32, "spin_orbit_coupling_included": false, "bare_ionisation_energy_eV": 4.44, "bare_electron_affinity_eV": -0.7}, "film": {"formula": "TiS2", "space_group": "P-3m1", "lattice_lengths_A": [3.412, 3.412, 5.724], "face": "(0001)", "cells_in_the_ending": 1, "outer_planes_before_relaxing": "S, Ti at 1.4 Å, S at 2.8 Å", "on_the_relaxed_bare_face": "each element's outermost atom lies at a depth of 0.0 Å for S and 1.4 Å for Ti", "note": "The lattice lengths are the unstrained crystal's, and the bare levels the strained film's.", "hse06_gap_eV": 0.61, "r2scan_rvv10_gap_without_spin_orbit_coupling_eV": 0.12, "spin_orbit_coupling_included": false, "bare_ionisation_energy_eV": 6.23, "bare_electron_affinity_eV": 5.62}, "fit": "8 cells of TiS₂(0001) on 3 of Mg₂PN₃(100), with [1-100] along [010], in 79.3 Å² and 240 atoms; the film is strained by +3.0% and −4.6% in the plane and +1.1% along its normal", "values": {"valence_offset_eV": 0.52, "conduction_offset_eV": -4.02, "work_of_separation_J_per_m2": 0.73, "shortest_distance_across_A": 2.58, "interface_dipole_eV": 2.3, "alignment": "straddling (type I), with the lower conduction edge in TiS₂ and the higher valence edge in TiS₂"}, "standard_errors": {}, "definitions": {"valence_offset_eV": "The film's valence edge less the substrate's.", "conduction_offset_eV": "The film's conduction edge less the substrate's.", "work_of_separation_J_per_m2": "The energy to part the interface into two relaxed slabs, with the film still strained.", "shortest_distance_across_A": "The shortest distance between an atom of the substrate and one of the film.", "interface_dipole_eV": "How far joining raises the film's levels against the substrate's, from where a common vacuum level puts them."}, "search": ["the learned potential PET-MAD, with D3's dispersion, relaxed 32 placings, and has a work of separation of 1.02 J/m² for this one", "Mg₂PN₃ ends, before relaxing and in one cell of its face, in Mg₂N₂, P₂N₂ at 1.6 Å, Mg₂N₂ at 3.1 Å", "TiS₂ ends, before relaxing and in one cell of its face, in S, Ti at 1.4 Å, S at 2.8 Å"], "other_endings": [], "bonding": "shortest distance across 2.58 Å (S–Mg, the film's atom first); contacts within 1.17 times their covalent radii and 0.7 Å of both atoms' shortest: S–Mg 6.3 per nm² at 2.58–2.82 Å", "structure": {"cell_A": [[0.0, 5.637, 0.0], [-14.06, 0.0, 0.0], [0.0, 0.0, 53.76]], "symbols": "Mg Mg N N P P N N N N Mg Mg Mg Mg N N P P N N N N Mg Mg Mg Mg N N P P N N N N Mg Mg Mg Mg N N P P N N N N Mg Mg Mg Mg N N P P N N N N Mg Mg Mg Mg N N P P N N N N Mg Mg Mg Mg N N P P N N N N Mg Mg Mg Mg N N P P N N N N Mg Mg Mg Mg N N P P N N N N Mg Mg Mg Mg N N P P N N N N Mg Mg Mg Mg N N P P N N N N Mg Mg Mg Mg N N P P N N N N Mg Mg S Ti S S Ti S S Ti S S Ti S S Ti S S Ti S S Ti S S Ti S S Ti S S Ti S S Ti S S Ti S S Ti S S Ti S S Ti S S Ti S S Ti S S Ti S S Ti S S Ti S S Ti S S Ti S S Ti S S Ti S S Ti S S Ti S S Ti S S Ti S S Ti S S Ti S S Ti S S Ti S", "substrate_atoms": 144, "positions_from_the_learned_potential_A": [[-6.99, 1.9, 6.68], [-4.65, 3.74, 6.68], [-4.9, 1.73, 6.79], [-7.24, 3.91, 6.79], [-6.93, 4.71, 8.15], [-9.27, 0.93, 8.15], [-5.26, 5.02, 8.18], [-7.6, 0.61, 8.18], [-7.26, 3.92, 9.54], [-4.92, 1.71, 9.54], [-4.7, 3.76, 9.77], [-7.04, 1.88, 9.77], [-7.04, 4.7, 11.44], [-4.69, 0.94, 11.44], [-4.92, 4.53, 11.67], [-7.27, 1.11, 11.67], [-6.93, 1.91, 13.03], [-9.27, 3.73, 13.03], [-5.27, 2.2, 13.03], [-7.61, 3.44, 13.03], [-7.27, 1.11, 14.39], [-4.92, 4.53, 14.39], [-4.69, 0.94, 14.62], [-7.04, 4.7, 14.62], [-7.04, 1.88, 16.29], [-4.69, 3.75, 16.29], [-4.92, 1.71, 16.52], [-7.27, 3.93, 16.52], [-6.93, 4.72, 17.88], [-9.27, 0.91, 17.88], [-5.27, 5.02, 17.88], [-7.61, 0.62, 17.88], [-7.27, 3.93, 19.24], [-4.92, 1.71, 19.24], [-4.7, 3.75, 19.48], [-7.06, 1.88, 19.5], [-7.06, 4.72, 21.16], [-4.62, 0.92, 21.14], [-4.97, 4.56, 21.29], [-7.38, 1.11, 21.34], [-6.93, 1.88, 22.69], [-9.29, 3.76, 22.79], [-5.29, 2.22, 22.6], [-7.63, 3.43, 22.73], [-7.12, 1.06, 24.05], [-4.9, 4.55, 24.01], [-4.82, 0.99, 24.29], [-6.99, 4.65, 24.32], [-2.31, 1.9, 6.68], [-14.02, 3.74, 6.68], [-0.22, 1.73, 6.79], [-2.56, 3.91, 6.79], [-2.24, 4.71, 8.15], [-4.58, 0.93, 8.15], [-0.57, 5.02, 8.18], [-2.92, 0.61, 8.18], [-2.58, 3.92, 9.54], [-0.23, 1.71, 9.54], [-0.01, 3.76, 9.77], [-2.35, 1.88, 9.77], [-2.35, 4.7, 11.44], [-0.01, 0.94, 11.44], [-0.24, 4.53, 11.67], [-2.58, 1.11, 11.67], [-2.24, 1.91, 13.03], [-4.59, 3.73, 13.03], [-0.58, 2.2, 13.03], [-2.92, 3.44, 13.03], [-2.58, 1.11, 14.39], [-0.24, 4.53, 14.39], [-0.01, 0.94, 14.62], [-2.35, 4.7, 14.62], [-2.35, 1.88, 16.29], [-0.01, 3.75, 16.29], [-0.24, 1.71, 16.52], [-2.58, 3.93, 16.52], [-2.24, 4.72, 17.88], [-4.59, 0.91, 17.88], [-0.58, 5.02, 17.88], [-2.92, 0.62, 17.88], [-2.58, 3.93, 19.24], [-0.24, 1.71, 19.24], [-14.05, 3.75, 19.48], [-2.34, 1.89, 19.47], [-2.27, 4.7, 21.16], [-0.01, 0.96, 21.21], [-0.14, 4.51, 21.35], [-2.52, 1.08, 21.31], [-2.29, 1.89, 22.72], [-4.61, 3.76, 22.66], [-0.62, 2.21, 22.76], [-2.96, 3.43, 22.61], [-2.72, 1.1, 24.03], [-0.5, 4.6, 24.05], [-0.16, 0.94, 24.41], [-2.58, 4.69, 24.3], [-11.68, 1.9, 6.68], [-9.34, 3.74, 6.68], [-9.59, 1.73, 6.79], [-11.93, 3.91, 6.79], [-11.61, 4.71, 8.15], [-13.96, 0.93, 8.15], [-9.95, 5.02, 8.18], [-12.29, 0.61, 8.18], [-11.95, 3.92, 9.54], [-9.6, 1.71, 9.54], [-9.38, 3.76, 9.77], [-11.73, 1.88, 9.77], [-11.72, 4.7, 11.44], [-9.38, 0.94, 11.44], [-9.61, 4.53, 11.67], [-11.95, 1.11, 11.67], [-11.62, 1.91, 13.03], [-13.96, 3.73, 13.03], [-9.95, 2.2, 13.03], [-12.3, 3.44, 13.03], [-11.95, 1.11, 14.39], [-9.61, 4.53, 14.39], [-9.38, 0.94, 14.62], [-11.72, 4.7, 14.62], [-11.72, 1.88, 16.29], [-9.38, 3.75, 16.29], [-9.61, 1.71, 16.52], [-11.95, 3.93, 16.52], [-11.62, 4.72, 17.88], [-13.96, 0.91, 17.88], [-9.95, 5.02, 17.88], [-12.3, 0.62, 17.88], [-11.95, 3.93, 19.24], [-9.61, 1.71, 19.24], [-9.4, 3.76, 19.5], [-11.72, 1.88, 19.5], [-11.82, 4.68, 21.25], [-9.49, 0.94, 21.24], [-9.68, 4.48, 21.37], [-11.92, 1.18, 21.4], [-11.67, 1.9, 22.87], [-14.03, 3.76, 22.82], [-9.99, 2.22, 22.92], [-12.34, 3.46, 22.93], [-12.12, 1.0, 24.11], [-9.52, 4.67, 24.08], [-9.16, 1.02, 24.43], [-11.59, 4.71, 24.47], [-13.68, 0.35, 47.08], [-11.93, 5.07, 45.65], [-11.93, 1.35, 44.24], [-13.68, 0.48, 41.31], [-11.93, 5.2, 39.89], [-11.93, 1.47, 38.47], [-13.68, 0.48, 35.53], [-11.93, 5.2, 34.11], [-11.93, 1.47, 32.69], [-13.74, 0.64, 29.83], [-11.94, 5.41, 28.51], [-11.92, 1.64, 27.03], [-3.14, 0.35, 47.08], [-1.38, 5.07, 45.65], [-1.38, 1.35, 44.24], [-3.14, 0.48, 41.31], [-1.38, 5.2, 39.89], [-1.38, 1.47, 38.47], [-3.14, 0.48, 35.53], [-1.38, 5.2, 34.11], [-1.38, 1.47, 32.69], [-3.15, 0.63, 29.65], [-1.3, 5.37, 28.32], [-1.26, 1.63, 26.85], [-1.38, 3.17, 47.08], [-13.69, 2.25, 45.65], [-13.68, 4.17, 44.24], [-1.38, 3.3, 41.31], [-13.68, 2.39, 39.89], [-13.68, 4.29, 38.47], [-1.38, 3.3, 35.53], [-13.68, 2.39, 34.11], [-13.68, 4.29, 32.69], [-1.42, 3.45, 29.72], [-13.64, 2.57, 28.42], [-13.59, 4.45, 26.95], [-6.65, 0.35, 47.08], [-4.9, 5.07, 45.65], [-4.9, 1.35, 44.24], [-6.65, 0.48, 41.31], [-4.9, 5.2, 39.89], [-4.9, 1.47, 38.47], [-6.65, 0.48, 35.53], [-4.9, 5.2, 34.11], [-4.9, 1.47, 32.69], [-6.63, 0.62, 29.68], [-4.88, 5.37, 28.25], [-4.91, 1.65, 26.8], [-4.9, 3.17, 47.08], [-3.14, 2.25, 45.65], [-3.14, 4.17, 44.24], [-4.9, 3.3, 41.31], [-3.14, 2.39, 39.89], [-3.14, 4.29, 38.47], [-4.9, 3.3, 35.53], [-3.14, 2.39, 34.11], [-3.14, 4.29, 32.69], [-4.88, 3.43, 29.62], [-3.07, 2.54, 28.24], [-3.08, 4.45, 26.83], [-10.17, 0.35, 47.08], [-8.41, 5.07, 45.65], [-8.41, 1.35, 44.24], [-10.17, 0.48, 41.31], [-8.41, 5.2, 39.89], [-8.41, 1.47, 38.47], [-10.17, 0.48, 35.53], [-8.41, 5.2, 34.11], [-8.41, 1.47, 32.69], [-10.14, 0.63, 29.86], [-8.48, 5.37, 28.37], [-8.53, 1.64, 26.91], [-8.41, 3.17, 47.08], [-6.66, 2.25, 45.65], [-6.65, 4.17, 44.24], [-8.41, 3.3, 41.31], [-6.65, 2.39, 39.89], [-6.65, 4.29, 38.47], [-8.41, 3.3, 35.53], [-6.65, 2.39, 34.11], [-6.65, 4.29, 32.69], [-8.37, 3.44, 29.75], [-6.68, 2.54, 28.28], [-6.73, 4.45, 26.86], [-11.93, 3.17, 47.08], [-10.17, 2.25, 45.65], [-10.17, 4.17, 44.24], [-11.93, 3.3, 41.31], [-10.17, 2.39, 39.89], [-10.17, 4.29, 38.47], [-11.93, 3.3, 35.53], [-10.17, 2.39, 34.11], [-10.17, 4.29, 32.69], [-11.95, 3.46, 29.89], [-10.23, 2.57, 28.47], [-10.26, 4.45, 27.0]], "relaxed_positions_A": [[-6.99, 1.9, 6.68], [-4.65, 3.74, 6.68], [-4.9, 1.73, 6.79], [-7.24, 3.91, 6.79], [-6.93, 4.71, 8.15], [-9.27, 0.93, 8.15], [-5.26, 5.02, 8.18], [-7.6, 0.61, 8.18], [-7.26, 3.92, 9.54], [-4.92, 1.71, 9.54], [-4.7, 3.76, 9.77], [-7.04, 1.88, 9.77], [-7.04, 4.7, 11.44], [-4.69, 0.94, 11.44], [-4.92, 4.53, 11.67], [-7.27, 1.11, 11.67], [-6.93, 1.91, 13.03], [-9.27, 3.73, 13.03], [-5.27, 2.2, 13.03], [-7.61, 3.44, 13.03], [-7.27, 1.11, 14.39], [-4.92, 4.53, 14.39], [-4.69, 0.94, 14.62], [-7.04, 4.7, 14.62], [-7.04, 1.88, 16.29], [-4.69, 3.75, 16.29], [-4.92, 1.71, 16.52], [-7.27, 3.93, 16.52], [-6.93, 4.72, 17.88], [-9.27, 0.91, 17.88], [-5.27, 5.02, 17.88], [-7.61, 0.62, 17.88], [-7.27, 3.93, 19.24], [-4.92, 1.71, 19.24], [-4.7, 3.75, 19.45], [-7.06, 1.88, 19.47], [-7.06, 4.71, 21.14], [-4.63, 0.93, 21.11], [-4.95, 4.56, 21.31], [-7.35, 1.11, 21.34], [-6.91, 1.89, 22.69], [-9.27, 3.75, 22.78], [-5.27, 2.21, 22.61], [-7.61, 3.42, 22.74], [-7.1, 1.06, 24.05], [-4.88, 4.54, 24.03], [-4.81, 0.99, 24.3], [-6.98, 4.64, 24.32], [-2.31, 1.9, 6.68], [-14.02, 3.74, 6.68], [-0.22, 1.73, 6.79], [-2.56, 3.91, 6.79], [-2.24, 4.71, 8.15], [-4.58, 0.93, 8.15], [-0.57, 5.02, 8.18], [-2.92, 0.61, 8.18], [-2.58, 3.92, 9.54], [-0.23, 1.71, 9.54], [-0.01, 3.76, 9.77], [-2.35, 1.88, 9.77], [-2.35, 4.7, 11.44], [-0.01, 0.94, 11.44], [-0.24, 4.53, 11.67], [-2.58, 1.11, 11.67], [-2.24, 1.91, 13.03], [-4.59, 3.73, 13.03], [-0.58, 2.2, 13.03], [-2.92, 3.44, 13.03], [-2.58, 1.11, 14.39], [-0.24, 4.53, 14.39], [-0.01, 0.94, 14.62], [-2.35, 4.7, 14.62], [-2.35, 1.88, 16.29], [-0.01, 3.75, 16.29], [-0.24, 1.71, 16.52], [-2.58, 3.93, 16.52], [-2.24, 4.72, 17.88], [-4.59, 0.91, 17.88], [-0.58, 5.02, 17.88], [-2.92, 0.62, 17.88], [-2.58, 3.93, 19.24], [-0.24, 1.71, 19.24], [-14.05, 3.75, 19.45], [-2.34, 1.89, 19.44], [-2.29, 4.7, 21.14], [-0.01, 0.96, 21.18], [-0.14, 4.51, 21.38], [-2.52, 1.09, 21.32], [-2.27, 1.9, 22.72], [-4.59, 3.75, 22.67], [-0.61, 2.2, 22.78], [-2.94, 3.43, 22.64], [-2.7, 1.09, 24.03], [-0.48, 4.59, 24.06], [-0.14, 0.93, 24.4], [-2.57, 4.68, 24.32], [-11.68, 1.9, 6.68], [-9.34, 3.74, 6.68], [-9.59, 1.73, 6.79], [-11.93, 3.91, 6.79], [-11.61, 4.71, 8.15], [-13.96, 0.93, 8.15], [-9.95, 5.02, 8.18], [-12.29, 0.61, 8.18], [-11.95, 3.92, 9.54], [-9.6, 1.71, 9.54], [-9.38, 3.76, 9.77], [-11.73, 1.88, 9.77], [-11.72, 4.7, 11.44], [-9.38, 0.94, 11.44], [-9.61, 4.53, 11.67], [-11.95, 1.11, 11.67], [-11.62, 1.91, 13.03], [-13.96, 3.73, 13.03], [-9.95, 2.2, 13.03], [-12.3, 3.44, 13.03], [-11.95, 1.11, 14.39], [-9.61, 4.53, 14.39], [-9.38, 0.94, 14.62], [-11.72, 4.7, 14.62], [-11.72, 1.88, 16.29], [-9.38, 3.75, 16.29], [-9.61, 1.71, 16.52], [-11.95, 3.93, 16.52], [-11.62, 4.72, 17.88], [-13.96, 0.91, 17.88], [-9.95, 5.02, 17.88], [-12.3, 0.62, 17.88], [-11.95, 3.93, 19.24], [-9.61, 1.71, 19.24], [-9.4, 3.76, 19.47], [-11.72, 1.88, 19.47], [-11.8, 4.68, 21.22], [-9.47, 0.94, 21.21], [-9.67, 4.47, 21.38], [-11.91, 1.18, 21.42], [-11.65, 1.9, 22.86], [-14.01, 3.75, 22.82], [-9.98, 2.21, 22.93], [-12.33, 3.46, 22.94], [-12.11, 1.01, 24.11], [-9.5, 4.66, 24.09], [-9.13, 1.0, 24.43], [-11.54, 4.73, 24.44], [-13.69, 0.38, 47.09], [-11.94, 5.1, 45.67], [-11.94, 1.38, 44.26], [-13.69, 0.51, 41.33], [-11.94, 5.23, 39.91], [-11.93, 1.5, 38.49], [-13.69, 0.51, 35.55], [-11.94, 5.23, 34.13], [-11.93, 1.5, 32.71], [-13.74, 0.64, 29.86], [-11.95, 5.4, 28.52], [-11.92, 1.65, 27.06], [-3.15, 0.38, 47.09], [-1.39, 5.1, 45.67], [-1.39, 1.38, 44.26], [-3.15, 0.51, 41.33], [-1.39, 5.23, 39.91], [-1.39, 1.5, 38.49], [-3.15, 0.51, 35.55], [-1.39, 5.23, 34.13], [-1.39, 1.5, 32.71], [-3.16, 0.63, 29.68], [-1.33, 5.37, 28.35], [-1.28, 1.64, 26.88], [-1.39, 3.2, 47.09], [-13.7, 2.28, 45.67], [-13.69, 4.2, 44.26], [-1.39, 3.33, 41.33], [-13.69, 2.42, 39.91], [-13.69, 4.32, 38.49], [-1.39, 3.33, 35.55], [-13.69, 2.42, 34.13], [-13.69, 4.32, 32.71], [-1.43, 3.45, 29.75], [-13.66, 2.57, 28.44], [-13.61, 4.46, 26.98], [-6.66, 0.38, 47.09], [-4.91, 5.1, 45.67], [-4.91, 1.38, 44.26], [-6.66, 0.51, 41.33], [-4.91, 5.23, 39.91], [-4.9, 1.5, 38.49], [-6.66, 0.51, 35.55], [-4.91, 5.23, 34.13], [-4.9, 1.5, 32.71], [-6.63, 0.63, 29.7], [-4.89, 5.37, 28.28], [-4.91, 1.64, 26.83], [-4.91, 3.2, 47.09], [-3.15, 2.28, 45.67], [-3.15, 4.2, 44.26], [-4.9, 3.33, 41.33], [-3.15, 2.42, 39.91], [-3.15, 4.32, 38.49], [-4.9, 3.33, 35.55], [-3.15, 2.42, 34.13], [-3.15, 4.32, 32.71], [-4.89, 3.44, 29.65], [-3.09, 2.54, 28.28], [-3.09, 4.46, 26.86], [-10.18, 0.38, 47.09], [-8.42, 5.1, 45.67], [-8.42, 1.38, 44.26], [-10.18, 0.51, 41.33], [-8.42, 5.23, 39.91], [-8.42, 1.5, 38.49], [-10.18, 0.51, 35.55], [-8.42, 5.23, 34.13], [-8.42, 1.5, 32.71], [-10.15, 0.63, 29.88], [-8.48, 5.37, 28.4], [-8.53, 1.64, 26.93], [-8.42, 3.2, 47.09], [-6.67, 2.28, 45.67], [-6.66, 4.2, 44.26], [-8.42, 3.33, 41.33], [-6.66, 2.42, 39.91], [-6.66, 4.32, 38.49], [-8.42, 3.33, 35.55], [-6.66, 2.42, 34.13], [-6.66, 4.32, 32.71], [-8.37, 3.44, 29.78], [-6.69, 2.54, 28.31], [-6.74, 4.46, 26.88], [-11.94, 3.2, 47.09], [-10.18, 2.28, 45.67], [-10.18, 4.2, 44.26], [-11.93, 3.33, 41.33], [-10.18, 2.42, 39.91], [-10.18, 4.32, 38.49], [-11.93, 3.33, 35.55], [-10.18, 2.42, 34.13], [-10.18, 4.32, 32.71], [-11.95, 3.46, 29.91], [-10.24, 2.56, 28.49], [-10.26, 4.45, 27.03]], "largest_force_eV_per_A": 0.021}, "notes_on_the_results": {"warnings": ["The joined cell has next to no gap in r²SCAN, so the offsets depend on how the states there are filled."]}, "run_times": ["structure search with the learned potential PET-MAD and D3 (240 atoms): 592 s on 16 vCPUs (Intel Xeon).", "r²SCAN+rVV10 potentials and edges of a bulk crystal in our DFT code, 2 runs (3 to 12 atoms): 9 to 14 s each on 16 vCPUs (Intel Xeon).", "HSE06 band edges of a bulk crystal in our DFT code, 2 runs (3 to 12 atoms): 12 to 14 s each on 16 vCPUs (AMD EPYC, Intel Xeon).", "r²SCAN+rVV10 relaxation of a slab in our DFT code, 3 runs (96 to 240 atoms): 67 to 1,271 s each on 16 vCPUs (Intel Xeon).", "r²SCAN+rVV10 single point of a slab in our DFT code, 3 runs (96 to 240 atoms): 50 to 496 s each on 16 vCPUs (Intel Xeon)."]}